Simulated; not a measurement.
{"material": "amorphous Si₈₀Al₂₀ oxynitride with 7% N", "family": "silicate, aluminate and oxynitride glasses", "design": {"Al": 20, "Mg": 0, "Sr": 0, "La": 0, "Y": 0, "Sc": 0, "Ta": 0, "Ti": 0, "nitrogen": 7}, "nominal_atomic_percent": {"Si": 28.21, "Al": 7.05, "O": 60.2, "N": 4.53}, "method": "One small cell of this glass, which a learned potential quenched from the melt. r²SCAN in the DFT code relaxed the atoms without spin, in a cell whose volume the potential had set, and HSE06 was run on the result. A gap lies between a cell's highest filled and lowest empty levels at Γ, so tail and defect states count. The formation energy is from the elements' crystals and O₂ and N₂ molecules, with no correction. The quench is many orders of magnitude faster than any real melt's, and the glass has no hydrogen or pores, so a deposited film may be denser or lighter. This composition may crystallise, unmix or lose nitrogen when it is really melted.", "check_against_measurements": "None of these values has been checked against measurements.", "atoms_in_the_cell": {"Al": 6, "N": 4, "O": 49, "Si": 23}, "shows_crystalline_order": false, "formation_energy_ev_per_atom": -2.748, "r2scan_gap_ev": 4.218, "hse06_gap_ev": 5.175, "relaxation": {"converged": true, "steps": 7, "energy_change_ev": -0.072, "largest_force_left_ev_per_angstrom": 0.029}, "structure_from_the_learned_potential": {"cubic_cell_side_angstrom": 10.53, "positions_angstrom": {"Al": [[1.291, 2.338, 4.331], [9.34, 3.495, 6.408], [5.716, 7.469, 6.19], [0.769, 9.614, 5.19], [5.867, 3.056, 2.043], [1.37, 2.931, 8.78]], "N": [[9.374, 5.356, 6.148], [1.832, 1.77, 2.542], [5.382, 2.88, 0.228], [8.231, 7.079, 0.579]], "O": [[8.941, 2.134, 0.269], [8.77, 7.649, 3.443], [0.169, 6.643, 9.31], [5.378, 3.905, 8.125], [2.409, 7.365, 8.542], [1.51, 0.774, 5.267], [1.265, 7.07, 1.886], [3.948, 9.387, 8.544], [1.854, 4.486, 1.914], [1.349, 5.925, 6.787], [10.017, 3.023, 8.293], [2.209, 1.713, 7.697], [7.961, 7.677, 5.971], [5.081, 3.979, 5.628], [3.352, 6.341, 3.171], [10.471, 2.898, 5.279], [6.599, 5.793, 6.731], [6.153, 1.016, 1.636], [7.541, 3.409, 2.232], [3.999, 7.653, 6.46], [4.959, 2.216, 3.642], [6.172, 5.434, 10.189], [5.613, 6.91, 4.485], [3.75, 0.798, 0.696], [5.812, 8.099, 10.106], [9.383, 4.717, 10.305], [7.532, 3.421, 9.112], [3.723, 10.469, 3.2], [7.56, 3.338, 6.45], [1.981, 9.695, 1.352], [9.522, 9.808, 5.101], [8.317, 6.507, 8.48], [5.833, 0.164, 9.603], [0.934, 5.653, 4.144], [2.112, 9.554, 6.744], [6.247, 0.049, 4.044], [10.522, 7.677, 5.525], [5.738, 6.758, 1.846], [4.077, 0.737, 5.748], [2.744, 3.377, 4.585], [5.025, 4.51, 3.083], [1.906, 4.593, 8.826], [8.49, 1.054, 2.709], [1.263, 8.998, 3.68], [7.428, 9.268, 1.977], [10.216, 3.14, 2.224], [6.208, 8.635, 7.54], [1.224, 2.646, 10.506], [10.044, 8.906, 1.548]], "Si": [[6.052, 3.917, 9.61], [4.725, 0.637, 4.229], [4.279, 3.594, 4.323], [1.842, 5.856, 2.793], [6.471, 6.855, 0.388], [9.031, 3.275, 9.637], [1.2, 3.004, 1.545], [8.2, 6.303, 6.883], [2.753, 0.468, 1.952], [1.445, 6.064, 8.417], [0.304, 6.037, 5.586], [9.198, 6.279, 9.853], [4.975, 6.268, 3.18], [8.799, 2.456, 1.893], [9.077, 8.28, 4.918], [8.644, 8.175, 1.873], [6.21, 4.138, 6.746], [5.536, 9.188, 8.911], [5.239, 1.165, 0.219], [1.019, 8.666, 2.141], [2.584, 0.68, 6.519], [3.125, 8.402, 7.556], [7.137, 0.16, 2.65]]}}, "structure_relaxed_by_dft": {"cubic_cell_side_angstrom": 10.53, "positions_angstrom": {"Al": [[1.295, 2.328, 4.324], [9.342, 3.491, 6.394], [5.742, 7.481, 6.201], [0.751, 9.605, 5.18], [5.857, 3.063, 2.05], [1.371, 2.924, 8.772]], "N": [[9.394, 5.353, 6.172], [1.816, 1.768, 2.532], [5.388, 2.872, 0.226], [8.234, 7.088, 0.582]], "O": [[8.946, 2.155, 0.264], [8.749, 7.668, 3.444], [0.17, 6.66, 9.297], [5.369, 3.913, 8.133], [2.449, 7.347, 8.57], [1.501, 0.757, 5.262], [1.259, 7.062, 1.877], [3.952, 9.394, 8.555], [1.846, 4.478, 1.928], [1.375, 5.98, 6.78], [10.02, 3.017, 8.282], [2.225, 1.703, 7.686], [7.936, 7.671, 5.963], [5.087, 3.988, 5.637], [3.35, 6.346, 3.182], [10.484, 2.897, 5.272], [6.609, 5.788, 6.747], [6.125, 1.014, 1.658], [7.526, 3.43, 2.21], [4.02, 7.676, 6.455], [4.972, 2.216, 3.656], [6.195, 5.419, 10.195], [5.624, 6.903, 4.486], [3.733, 0.821, 0.684], [5.802, 8.075, 10.107], [9.37, 4.73, 10.278], [7.538, 3.418, 9.1], [3.725, 10.479, 3.186], [7.565, 3.329, 6.446], [1.992, 9.68, 1.344], [9.497, 9.811, 5.077], [8.314, 6.515, 8.481], [5.843, 0.151, 9.625], [0.942, 5.667, 4.15], [2.122, 9.541, 6.753], [6.247, 0.031, 4.041], [10.492, 7.682, 5.529], [5.735, 6.737, 1.85], [4.074, 0.711, 5.738], [2.752, 3.363, 4.601], [5.009, 4.503, 3.098], [1.881, 4.592, 8.808], [8.477, 1.075, 2.695], [1.259, 8.983, 3.68], [7.438, 9.278, 1.972], [10.201, 3.156, 2.237], [6.21, 8.643, 7.563], [1.199, 2.649, 10.499], [10.052, 8.912, 1.558]], "Si": [[6.07, 3.905, 9.607], [4.729, 0.632, 4.22], [4.286, 3.578, 4.34], [1.84, 5.854, 2.79], [6.472, 6.842, 0.391], [9.041, 3.28, 9.624], [1.177, 3.006, 1.538], [8.207, 6.3, 6.884], [2.745, 0.466, 1.942], [1.449, 6.074, 8.417], [0.315, 6.052, 5.593], [9.209, 6.29, 9.841], [4.968, 6.256, 3.191], [8.783, 2.478, 1.874], [9.059, 8.279, 4.918], [8.652, 8.185, 1.871], [6.218, 4.133, 6.763], [5.535, 9.184, 8.926], [5.238, 1.158, 0.228], [1.029, 8.658, 2.138], [2.575, 0.667, 6.511], [3.145, 8.395, 7.568], [7.136, 0.171, 2.643]]}}, "run_times": ["a learned potential's quench at 7 K/ps in LAMMPS, 4 melts to a run, 4 runs (397 to 400 atoms): 3,677 to 3,859 s each on 4 vCPUs (AMD EPYC).", "a learned potential's quench of 6 small cells in LAMMPS (82 atoms): 475 s on 4 vCPUs (AMD EPYC).", "r²SCAN relaxation, 6 runs (77 to 82 atoms): 20 to 56 s each on 16 vCPUs (AMD EPYC, Intel Xeon).", "r²SCAN single point, 6 runs (77 to 82 atoms): 6 to 14 s each on 16 vCPUs (AMD EPYC, Intel Xeon).", "HSE06 single point, 6 runs (77 to 82 atoms): 13 to 30 s each on 16 vCPUs (AMD EPYC, Intel Xeon)."]}